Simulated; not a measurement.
{"what": "One Ar atom of 50 eV hits β-Si₃N₄(0001) with 6.0 NH₂ and 6.0 NH per nm², after adding 2.7 HCl per nm², along the normal, as an ion from a plasma would", "aimed_at": "point 1 of an evenly scattered sequence", "series": "Other records change one of the energy, the projectile, the angle, the aim and the surface.", "method": "Born–Oppenheimer dynamics on r²SCAN forces from plane-wave PAW DFT in VASP, at a cutoff of 400 eV, with the PAW files Si_GW, N_GW_new, H_GW, Cl_h and Ar_GW, the Γ point, Gaussian smearing of 0.08 eV and no dipole correction. Our script moved the atoms by velocity Verlet, with a varying time step. The slab was relaxed in r²SCAN, to forces of 0.03 eV/Å, and starts at rest, with no thermal or zero-point motion. The Ar arrives as a neutral atom with 50 eV far from the surface, and stands for an ion that has been neutralised on its way in. The atoms at the slab's back are on weak springs, with friction and a mass of at least 16 daltons, so that they take up the shock as a deep solid would. Atoms over 4.9 Å to the side of the first contact have a weaker friction, which takes up what would have spread sideways, unless the projectile has touched them or they're off their sites. Spin-polarised states are tried as atoms come loose. They're also tried every 70 steps while a bond is broken. From 190 fs on, up to 32 more trials come every four steps while a recoil of B, C, N, O, S, Se, Mo or W that has been torn from its bonds has no moment, or has come back with a high spin (when a lower one is tried), and up to 20 of them every ten steps while a bond is broken and there's no spin. A torn recoil counts as loose. If a trial's state is lower, and the atom or group that gains the moment is loose, that gets the difference back as motion, having been pulled back by too high a state. Otherwise the difference is lost. Whatever comes clear of the slab is taken out of the cell, and its energy is corrected for the rest of its way by calculating it and the slab apart. The run ends 60 fs after the last atom had 1 eV or was on its way out, or at a limit of time or steps. It goes on for up to 510 fs after the hardest collision while a halogen, or a projectile heavier than He, is driven in and most of the energy is potential, since it may then rebound. If a bond has changed, an atom other than H is over 2 Å from its place, or the slab has gained or lost an atom, it's then relaxed with its back held, which is a sudden quench.", "surface": "The slab was cut from the bulk crystal, with five atomic planes. Its lowest layers are held at the bulk's places, and their cut bonds are capped with H. Its top was annealed with the learned potential PET-MAD-S 1.6, and r²SCAN+rVV10 then chose among several forms. The crystal's own narrow channels run straight through the slab, to its held back. The modified layer is the lowest of 6,418 structures that a search on learned potentials tried, of which r²SCAN+rVV10 in our DFT code relaxed and ranked the best. It needn't be the form that a plasma leaves. The cell is Si₄₅Cl₄N₆₉H₄₉, over 150 Å², and 12.8 Å thick. Here only 60 atoms count as its back, and the rest are free. Before the impact, as judged by distance, 1 of the cell's 4 Cl atoms are already bonded to the host (as 1 SiCl), and these molecules or ions lie loose on it: 3 Cl and 1 NH₄.", "known_errors": "This is one trajectory, and no yield or mean. The first collision changes smoothly with the aim and the energy, but what leaves and what damage stays can change wholly with a shift of a few tenths of an Å, as a real surface's vibrations would bring. The surface is undamaged, where one under a plasma is soon disordered. The electrons stay in their ground state, so an ion's neutralisation energy and any heating of the electrons are left out. Along the part of its path that lies no more than 1 Å outside the slab, Lindhard and Scharff's formula puts the projectile's loss to them at 4.0 eV (8% of its energy), which is only a rough guide for so slow an atom, and ignores the slab's gap, which should lessen it. The usual cells' sizes and frictions were tested with the learned potential NEP89 and a ZBL repulsion, on 780 impacts of Ar at 25 to 75 eV on 13 surfaces, against cells of about 800 to 1,500 atoms, which for the amorphous ones were wider but no deeper. The projectile's fate was the same in 97%, and the energy that it kept differed by a mean 0.4% of the impact's. Where either cell lost an atom off its top, both lost as many in about 70%. The counts of broken bonds differed by 28% of their mean. This sort of impact hasn't been checked against measurements.", "doubts": ["Some of these results are doubtful; see the notes after them."], "depths": "Depths count down from the host's top, which is the highest atom of its own elements in the slab at rest, outside any loose molecule, and are negative above that. Bonds are judged by distance.", "first_atoms_near_the_line_of_flight_in_r²SCAN": [{"atom": "Cl", "depth_Å": -1.86, "off_the_line_by_Å": 1.67, "bonded_to": "nothing", "its_shortest_bond_Å": 2.02}, {"atom": "H", "depth_Å": -0.5, "off_the_line_by_Å": 1.51, "bonded_to": "1 N", "its_shortest_bond_Å": 1.06, "Bader_charge_e": 0.55}, {"atom": "H", "depth_Å": 0.67, "off_the_line_by_Å": 1.85, "bonded_to": "1 N", "its_shortest_bond_Å": 1.02, "Bader_charge_e": 0.5}, {"atom": "H", "depth_Å": 0.89, "off_the_line_by_Å": 1.66, "bonded_to": "1 N", "its_shortest_bond_Å": 1.03, "Bader_charge_e": 0.49}], "the_trajectory_in_r²SCAN": {"fs": 295, "steps": 400, "the_projectile's_greatest_depth_Å": 2.66, "its_closest_approaches_Å": {"Cl": 1.93, "H": 1.43, "N": 1.78, "Si": 1.83}, "greatest_kinetic_energy_of_one_of_the_slab's_atoms_eV": {"Si": {"in_the_trajectory": 2.29, "from_a_head-on_collision_of_two_free_atoms": 48.48}, "N": {"in_the_trajectory": 5.54, "from_a_head-on_collision_of_two_free_atoms": 38.44}, "H": {"in_the_trajectory": 2.9, "from_a_head-on_collision_of_two_free_atoms": 4.8}, "Cl": {"in_the_trajectory": 4.9, "from_a_head-on_collision_of_two_free_atoms": 49.82}}, "where_the_energy_is_at_the_end_eV": {"the_motion_of_all_that_left": 0.0, "the_motion_of_all_that_stayed": 9.02, "potential_energy": 21.68, "taken_up_by_friction": 19.77, "lost_by_the_total's_error": -0.47}, "some_steps": {"columns": ["fs", "the projectile's depth, Å", "its kinetic energy, eV", "its nearest atom, Å", "the slab's kinetic energy, eV", "the potential energy, eV"], "rows": [[0.8, -5.16, 50.01, "H 3.69", 0.0, -0.01], [5.0, -4.51, 49.92, "Cl 3.13", 0.0, 0.08], [9.2, -3.86, 49.31, "Cl 2.61", 0.0, 0.67], [13.4, -3.22, 47.05, "Cl 2.18", 0.1, 2.83], [17.7, -2.58, 43.25, "Cl 1.95", 0.93, 5.81], [22.2, -1.96, 42.16, "Cl 2.03", 3.13, 4.68], [26.7, -1.33, 43.16, "H 2.05", 4.72, 2.06], [31.2, -0.71, 42.77, "H 1.98", 5.01, 2.14], [42.1, 0.68, 28.56, "H 1.75", 8.78, 12.55], [62.7, 2.22, 4.83, "Si 1.84", 17.51, 27.51], [146.9, 2.65, 0.51, "N 2.41", 11.5, 29.18], [268.5, 2.43, 0.09, "Si 2.37", 9.87, 21.96]]}}, "the_hardest_collision": {"about": "The step with the greatest force on the projectile, before anything had left. Its potential energy counts from the slab at rest and the projectile far away, and is a single point in each method on r²SCAN's structures.", "fs": 42.1, "depth_Å": 0.68, "nearest_atom": "H", "distance_Å": 1.75, "r²SCAN_force_eV_per_Å": 21.0, "the_projectile's_kinetic_energy_eV": 28.56, "potential_energy_eV": {"r²SCAN": 12.55, "r²SCAN+rVV10": 12.3, "PBEsol": 11.6, "RPBE": 13.3}, "the_methods'_spread": "1.70 eV, which is 3% of the impact's energy"}, "afterwards": {"about": "The slab was relaxed in r²SCAN to forces of 0.05 eV/Å, which can leave a few tenths of an eV of strain. The lasting energy is that of this slab over the untouched slab's and the free projectile's. The other methods' are single points on r²SCAN's structures.", "lasting_energy_eV (negative is downhill)": {"r²SCAN": 12.17, "r²SCAN+rVV10": 11.97, "PBEsol": 11.2, "RPBE": 12.05}, "methods_on_its_sign": "they agree", "starting_places_with_no_like_atom_within_1_Å": "2 Si, 2 N and 2 H", "the_projectile's_place": "0.23 -2.22 -2.83", "the_furthest_moves_of_over_1_Å": ["H from -2.60 1.35 0.70 to -0.09 0.04 -2.70", "N from 0.88 -5.45 -1.51 to 0.46 -5.48 0.28", "N from 0.71 -3.09 -2.93 to 0.79 -4.62 -2.38", "H from 0.32 -6.07 -0.90 to -0.25 -6.17 0.51", "H from 0.07 -3.18 0.78 to 0.12 -1.95 -0.11", "H from -2.00 0.02 -0.21 to -2.43 1.14 0.71", "H from -0.72 -1.49 -0.89 to -1.70 -0.56 -0.63", "Si from -1.03 -0.49 -2.93 to -2.28 -0.67 -2.90", "Si from 1.72 -1.68 -2.92 to 2.31 -0.71 -2.90"]}, "starting_structure": {"about": "36 atoms at and beneath the first contact, relaxed in r²SCAN. All places are in Cartesian Å, with x and y from the aim, and z from the host's top. The line of flight crosses x = y = 0 at z = 6.32.", "cell": [[-6.579, 11.395, 0.0], [-6.579, -11.395, 0.0], [0.0, 0.0, 26.8]], "r²SCAN_gap_on_these_k-points_eV": 4.69, "atoms": ["H -0.64 2.83 2.88", "Cl 0.55 1.58 1.86", "H 0.07 -3.18 0.78", "H 3.48 0.35 0.71", "H -2.60 1.35 0.70", "H 1.22 3.90 0.63", "H -0.96 1.17 0.50", "H 2.48 1.63 0.40", "Cl -3.53 -2.68 0.35", "H 1.56 -2.73 0.16", "N -1.88 1.03 0.00", "N 3.12 0.96 -0.01", "N 0.77 4.55 -0.01", "N 0.59 -2.95 -0.06", "H -2.00 0.02 -0.21", "H 0.86 1.63 -0.67", "H 2.36 -1.05 -0.84", "H -0.72 -1.49 -0.89", "N -1.52 3.51 -1.32", "N -1.50 -4.10 -1.36", "Si 0.22 3.75 -1.43", "Si 4.02 1.08 -1.45", "Si 0.21 -3.86 -1.46", "Si -2.53 -2.74 -1.48", "N -1.52 -1.35 -1.52", "Si -2.19 1.96 -1.52", "N 0.87 2.18 -1.53", "N 2.72 -1.71 -1.54", "N -3.87 2.11 -1.55", "N 0.69 -0.29 -2.83", "Si 1.38 1.30 -2.91", "Si -1.03 -0.49 -2.93", "Si 1.72 -1.68 -2.92", "N 0.71 -3.09 -2.93", "N 3.09 1.13 -2.93", "N -1.74 1.09 -2.93"]}, "notes_on_the_results": {"doubts": ["The run reached its limit of steps at 295 fs, while an atom was still fast or loose or might rebound, so more might yet have happened."]}, "run_times": ["r²SCAN relaxation in VASP (167 atoms): 1,066 s on 32 vCPUs (Intel Xeon).", "single points of a free atom or molecule in VASP, in several spin states (r²SCAN) (1 atoms): 32 s on 16 vCPUs (AMD EPYC).", "a leg of a r²SCAN trajectory in VASP, 4 runs (168 atoms): 3,845 to 7,268 s each on 32 vCPUs (AMD EPYC).", "single points in VASP (r²SCAN, r²SCAN+rVV10, PBEsol, RPBE), 3 runs (167 to 168 atoms): 317 to 393 s each on 32 vCPUs (AMD EPYC, Intel Xeon).", "single points of a free atom or molecule in VASP, in several spin states (r²SCAN, r²SCAN+rVV10, PBEsol, RPBE) (1 atoms): 54 s on 16 vCPUs (AMD EPYC).", "r²SCAN relaxation in VASP, after an impact, 2 runs (168 atoms): 909 to 3,618 s each on 32 vCPUs (AMD EPYC).", "r²SCAN single point in VASP, with Bader's charges by critic2 (167 atoms): 221 s on 32 vCPUs (AMD EPYC)."]}